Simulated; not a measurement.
{"subject": "Diffusion of Ru's own atoms along the (11-24)[1-100] symmetric tilt boundary of Ru (hcp)", "series": ["Solutes and the host's own atoms diffusing along the (11-24)[1-100] symmetric tilt boundary of Ru (hcp), in which the moving element changes", "Diffusion of the host's own atoms along grain boundaries of Ru (hcp), in which the boundary changes", "Diffusion of the host's own atoms along the (11-24)[1-100] symmetric tilt boundary of metals, in which the host changes"], "method": "Plane-wave PAW r²SCAN, at a cutoff of 450 eV, with no spin–orbit coupling, zero-point energy, tunnelling or entropy. The periodic cell has 120 sites and one defect, 8.3 Å from its images. Its size is fixed, as are the atoms at its second boundary, 12.9 Å away. The perfect crystal's cell has 96 sites, and meshes that are about as dense. A learned potential proposed the defect's forms and the hops between them, some of several atoms at once, within about 4.5 Å of the boundary. An optimiser of ours then relaxed on r²SCAN's forces the forms that might be lowest, and the forms and saddles of the lowest routes, aiming at 0.03 eV/Å, on 6 k-points and with a Gaussian smearing of 0.25 eV. Those runs had no spin. Each relaxed hop was traced from end to end, in steps that move no atom by more than about 1 Å, so a short one may have no points but its ends and its top. No frequencies were calculated. Each energy is a single point on 34 k-points, with a search for lower electronic states, extrapolated from a smearing of 0.15 eV. There the program solves a few k-points and interpolates to the rest, and the search's trials take a coarser mesh. The other methods are such single points on r²SCAN's deciding structures, on 34 k-points, scaled to their own volume of Ru: PBEsol (360 eV, lengths × 0.9954) and RPBE (360 eV, lengths × 1.0116). Lengths, charges and moments are r²SCAN's. A route is a chain of hops that carries the defect on without end, at least partly along the named direction, and its migration barrier is its highest point over that defect's lowest form. An activation energy adds the cost of forming that defect, with the host's atoms taken from or given to the perfect crystal.", "known_errors": "In random cases without a gap, a second search, twice as hard and on another potential, changed the easiest direction's value by 0.03 eV on average (2% of the mean value), and by over 0.1 eV in 4 of 32, and the other direction's by 0.02 eV on average (1% of the mean value), and by over 0.1 eV in 3 of 32. In tests, mostly of metals' grain boundaries, a new search in a cell of about twice the area changed the easiest direction's value by 0.15 eV on average (8% of the mean value), and by over 0.1 eV in 7 of 12, and the other direction's by 0.13 eV on average (6% of the mean value), and by over 0.1 eV in 3 of 11. One ordered boundary or interface at 0 K isn't a real one, which is more disordered and has many routes.", "lab_check": "This sort missed its lab check, of activation energies in metals. Differences between guests in one metal were off by 0.41 eV, or 148% of their measured size. Differences between metals' self-diffusion were off by 0.50 eV, or 54% of their measured size. Most guests' measurements are of the triple product, which includes segregation, and were compared with the route's top over the guest in the perfect crystal. The median of three of our higher-energy boundaries stood for a polycrystal. Each was taken in its easiest direction, though a real polycrystal needs the harder ones too.", "clean_boundary": {"method": "r²SCAN", "crystal": "hcp", "disorientation_deg": 76.47, "energy_J_m2": 1.985, "excess_volume_A": 0.33, "work_of_separation_J_m2": 5.03, "roomiest_hole_radius_A": 2.19, "roomiest_hole_radius_in_the_bulk_A": 1.89, "repeat_in_coincidence_cells": 1, "found_by": "A search of 1,062 trials on interatomic potentials, ranked by the learned PET-MAD, varied the grains' slide, the boundary's number of atoms and its repeat, at the crystal's composition. r²SCAN relaxed the lowest candidates, and this is the lowest of those that ended soundly, or the simplest that ties with it."}, "in_the_perfect_crystal": [{"defect": "the Ru vacancy", "searched": {"PET-MAD": {"starts": 5, "forms": 1, "paths": 2}, "r²SCAN": {"forms": 1, "paths": 1}}, "forms": [{"form": "A", "emptiest_Ru_site_before_it_was_emptied": {"neighbours_A": {"Ru": [2.64, 2.64, 2.64, 2.64, 2.64, 2.64, 2.7, 2.7, 2.7, 2.7, 2.7, 2.7]}, "next_atom_beyond_those_A": 3.78, "Voronoi_volume_A3": 13.5}, "nearest_atom_to_that_site_now_A": 2.61, "over_the_lowest_form_eV": {"r²SCAN": 0.0}}], "formation_energy_eV": {"r²SCAN": 2.89, "PBEsol": 3.11, "RPBE": 2.72}, "main_hops": [{"hop": 1, "between_forms": ["A", "A"], "atoms_that_move_A": [["Ru", 2.68]], "Ru_at_the_top": {"neighbours_A": {"Ru": [2.39, 2.44, 2.44, 2.55, 2.8, 2.81, 2.81, 2.81]}, "next_atom_beyond_those_A": 3.48, "Voronoi_volume_A3": 16.7, "Bader_charge_e": 0.09}, "top_over_its_two_ends_eV": {"r²SCAN": [2.38, 2.38]}, "top_over_the_lowest_form_eV": {"r²SCAN": 2.38}}], "lowest_route_in_any_direction": {"hops_in_a_repeat": 1, "repeat_A": 2.7, "highest_hop": 1, "migration_barrier_eV": {"r²SCAN": 2.38, "PBEsol": 2.45, "RPBE": 2.19}}}, {"defect": "the Ru interstitial", "searched": {"PET-MAD": {"starts": 44, "forms": 4, "paths": 375}, "r²SCAN": {"forms": 3, "paths": 1, "further_tops_looked_at": 5}}, "forms": [{"form": "A", "Ru_atom_farthest_off_a_site": {"neighbours_A": {"Ru": [2.11, 2.21, 2.33, 2.38, 2.56, 2.64, 2.7, 2.8]}, "next_atom_beyond_those_A": 3.2, "Voronoi_volume_A3": 12.1, "from_the_nearest_Ru_site_A": 1.08, "Bader_charge_e": -0.03}, "host_atoms_well_off_their_sites": 2, "over_the_lowest_form_eV": {"r²SCAN": 0.0}}, {"form": "C", "Ru_atom_farthest_off_a_site": {"neighbours_A": {"Ru": [2.13, 2.13, 2.13]}, "next_atom_beyond_those_A": 2.67, "Voronoi_volume_A3": 11.5, "from_the_nearest_Ru_site_A": 1.56, "Bader_charge_e": 0.01}, "host_atoms_well_off_their_sites": 1, "over_the_lowest_form_eV": {"r²SCAN": 0.62}}], "formation_energy_eV": {"r²SCAN": 8.69, "PBEsol": 9.16, "RPBE": 8.13}, "main_hops": [{"hop": 1, "between_forms": ["A", "A"], "atoms_that_move_A": [["Ru", 0.69]], "Ru_at_the_top": {"neighbours_A": {"Ru": [2.11, 2.21, 2.33, 2.38, 2.56, 2.64, 2.7, 2.8]}, "next_atom_beyond_those_A": 3.2, "Voronoi_volume_A3": 12.1, "Bader_charge_e": -0.03}, "top": "Its higher end, as no barrier was found between the two.", "top_over_its_two_ends_eV": {"r²SCAN": [0.0, 0.0]}, "top_over_the_lowest_form_eV": {"r²SCAN": 0.0}}], "lowest_route_in_any_direction": {"hops_in_a_repeat": 6, "repeat_A": 12.79, "highest_hop": 1, "migration_barrier_eV": {"r²SCAN": 0.0, "PBEsol": 0.0, "RPBE": 0.0}}}], "at_the_boundary": [{"defect": "the Ru vacancy", "searched": {"PET-MAD": {"starts": 30, "forms": 9, "paths": 40}, "r²SCAN": {"forms": 8, "paths": 3, "further_tops_looked_at": 1}}, "forms": [{"form": "A", "emptiest_Ru_site_before_it_was_emptied": {"height_A": 1.16, "neighbours_A": {"Ru": [2.32, 2.52, 2.55, 2.57, 2.61, 2.63, 2.64, 2.79, 2.8, 2.83]}, "next_atom_beyond_those_A": 3.63, "Voronoi_volume_A3": 14.0}, "nearest_atom_to_that_site_now_A": 2.01, "over_the_lowest_form_eV": {"r²SCAN": 0.0}}, {"form": "B", "emptiest_Ru_site_before_it_was_emptied": {"height_A": 3.56, "neighbours_A": {"Ru": [2.55, 2.59, 2.6, 2.63, 2.65, 2.66, 2.68, 2.68, 2.69, 2.72, 2.8, 2.8]}, "next_atom_beyond_those_A": 3.74, "Voronoi_volume_A3": 13.4}, "nearest_atom_to_that_site_now_A": 2.33, "over_the_lowest_form_eV": {"r²SCAN": 0.65}}, {"form": "C", "emptiest_Ru_site_before_it_was_emptied": {"height_A": 0.0, "neighbours_A": {"Ru": [2.68, 2.68, 2.74, 2.74, 2.75, 2.75, 2.79, 2.79, 2.8, 2.8, 2.83, 2.83]}, "next_atom_beyond_those_A": 3.77, "Voronoi_volume_A3": 15.5}, "nearest_atom_to_that_site_now_A": 2.7, "over_the_lowest_form_eV": {"r²SCAN": 0.67}}, {"form": "D", "emptiest_Ru_site_before_it_was_emptied": {"height_A": 2.61, "neighbours_A": {"Ru": [2.52, 2.57, 2.6, 2.68, 2.68, 2.69, 2.69, 2.69, 2.73, 2.74, 2.76, 2.8]}, "next_atom_beyond_those_A": 3.66, "Voronoi_volume_A3": 13.6}, "nearest_atom_to_that_site_now_A": 2.25, "over_the_lowest_form_eV": {"r²SCAN": 0.94}}, {"form": "E", "emptiest_Ru_site_before_it_was_emptied": {"height_A": 1.78, "neighbours_A": {"Ru": [2.6, 2.61, 2.63, 2.64, 2.66, 2.68, 2.68, 2.69, 2.75, 2.76, 2.8]}, "next_atom_beyond_those_A": 3.56, "Voronoi_volume_A3": 14.6}, "nearest_atom_to_that_site_now_A": 2.57, "over_the_lowest_form_eV": {"r²SCAN": 0.99}}, {"form": "F", "emptiest_Ru_site_before_it_was_emptied": {"height_A": 4.34, "neighbours_A": {"Ru": [2.63, 2.63, 2.65, 2.65, 2.67, 2.69, 2.69, 2.7, 2.7, 2.71, 2.72, 2.73]}, "next_atom_beyond_those_A": 3.63, "Voronoi_volume_A3": 13.7}, "nearest_atom_to_that_site_now_A": 2.58, "over_the_lowest_form_eV": {"r²SCAN": 1.07}}, {"form": "G", "emptiest_Ru_site_before_it_was_emptied": {"height_A": 3.56, "neighbours_A": {"Ru": [2.55, 2.59, 2.6, 2.63, 2.65, 2.66, 2.68, 2.68, 2.69, 2.72, 2.8, 2.8]}, "next_atom_beyond_those_A": 3.74, "Voronoi_volume_A3": 13.4}, "nearest_atom_to_that_site_now_A": 2.07, "host_atoms_well_off_their_sites": 4, "over_the_lowest_form_eV": {"r²SCAN": 2.09}}, {"form": "H", "emptiest_Ru_site_before_it_was_emptied": {"height_A": 4.34, "neighbours_A": {"Ru": [2.63, 2.63, 2.65, 2.65, 2.67, 2.69, 2.69, 2.7, 2.7, 2.71, 2.72, 2.73]}, "next_atom_beyond_those_A": 3.63, "Voronoi_volume_A3": 13.7}, "nearest_atom_to_that_site_now_A": 2.44, "host_atoms_well_off_their_sites": 4, "over_the_lowest_form_eV": {"r²SCAN": 2.45}}], "formation_energy_eV": {"r²SCAN": 1.55, "PBEsol": 1.61, "RPBE": 1.42}, "main_hops": [{"hop": 1, "between_forms": ["A", "E"], "atoms_that_move_A": [["Ru", 2.55]], "Ru_at_the_top": {"height_A": 1.18, "neighbours_A": {"Ru": [2.37, 2.47, 2.48, 2.56, 2.67, 2.82, 2.99]}, "next_atom_beyond_those_A": 3.08, "Voronoi_volume_A3": 17.1, "Bader_charge_e": 0.05}, "top_over_its_two_ends_eV": {"r²SCAN": [1.2, 0.21]}, "top_over_the_lowest_form_eV": {"r²SCAN": 1.2}}, {"hop": 2, "between_forms": ["A", "E"], "atoms_that_move_A": [["Ru", 2.56]], "Ru_at_the_top": {"height_A": 1.21, "neighbours_A": {"Ru": [2.36, 2.43, 2.49, 2.6, 2.68, 2.77, 2.92, 2.96]}, "next_atom_beyond_those_A": 3.18, "Voronoi_volume_A3": 16.5, "Bader_charge_e": 0.02}, "top_over_its_two_ends_eV": {"r²SCAN": [1.34, 0.36]}, "top_over_the_lowest_form_eV": {"r²SCAN": 1.34}}, {"hop": 3, "between_forms": ["A", "E"], "atoms_that_move_A": [["Ru", 2.53]], "Ru_at_the_top": {"height_A": 1.19, "neighbours_A": {"Ru": [2.44, 2.46, 2.46, 2.54, 2.55, 2.76, 2.9]}, "next_atom_beyond_those_A": 3.28, "Voronoi_volume_A3": 16.8, "Bader_charge_e": 0.02}, "top_over_its_two_ends_eV": {"r²SCAN": [1.63, 0.65]}, "top_over_the_lowest_form_eV": {"r²SCAN": 1.63}}], "lowest_route_along_[1-100]": {"hops_in_a_repeat": 2, "repeat_A": {"[1-100]": 4.68, "[22-4-3]": 0.0}, "highest_hop": 3, "migration_barrier_eV": {"r²SCAN": 1.63, "PBEsol": 1.75, "RPBE": 1.52}}, "lowest_route_along_[22-4-3]": {"hops_in_a_repeat": 4, "repeat_A": {"[1-100]": 0.0, "[22-4-3]": 6.89}, "highest_hop": 2, "migration_barrier_eV": {"r²SCAN": 1.34, "PBEsol": 1.43, "RPBE": 1.26}}}, {"defect": "the Ru interstitial", "searched": {"PET-MAD": {"starts": 55, "forms": 3, "paths": 18}, "r²SCAN": {"forms": 3, "paths": 4, "further_tops_looked_at": 1}}, "forms": [{"form": "A", "Ru_atom_farthest_off_a_site": {"height_A": 0.0, "neighbours_A": {"Ru": [2.34, 2.34, 2.46, 2.46, 2.52, 2.52, 2.52, 2.59, 2.72]}, "next_atom_beyond_those_A": 3.13, "Voronoi_volume_A3": 12.1, "from_the_nearest_Ru_site_A": 2.04, "Bader_charge_e": -0.02}, "host_atoms_well_off_their_sites": 1, "over_the_lowest_form_eV": {"r²SCAN": 0.0}}, {"form": "B", "Ru_atom_farthest_off_a_site": {"height_A": 0.19, "neighbours_A": {"Ru": [2.33, 2.41, 2.43, 2.58, 2.59, 2.72, 2.73, 2.77, 2.89, 2.99]}, "next_atom_beyond_those_A": 3.42, "Voronoi_volume_A3": 14.2, "from_the_nearest_Ru_site_A": 1.93, "Bader_charge_e": -0.0}, "host_atoms_well_off_their_sites": 2, "over_the_lowest_form_eV": {"r²SCAN": 1.22}}, {"form": "C", "Ru_atom_farthest_off_a_site": {"height_A": 0.17, "neighbours_A": {"Ru": [2.36, 2.43, 2.47, 2.51, 2.53, 2.57, 2.68, 2.78, 2.87]}, "next_atom_beyond_those_A": 3.09, "Voronoi_volume_A3": 14.2, "from_the_nearest_Ru_site_A": 1.97, "Bader_charge_e": 0.01}, "host_atoms_well_off_their_sites": 3, "over_the_lowest_form_eV": {"r²SCAN": 2.14}}], "formation_energy_eV": {"r²SCAN": 1.38, "PBEsol": 1.41, "RPBE": 1.26}, "main_hops": [{"hop": 1, "between_forms": ["A", "A"], "atoms_that_move_A": [["Ru", 2.35], ["Ru", 2.22]], "Ru_at_the_top": {"height_A": 0.22, "neighbours_A": {"Ru": [2.28, 2.38, 2.49, 2.54, 2.56, 2.62, 2.68, 2.8, 2.88]}, "next_atom_beyond_those_A": 2.96, "Voronoi_volume_A3": 13.7, "Bader_charge_e": 0.0}, "top_over_its_two_ends_eV": {"r²SCAN": [1.37, 1.37]}, "top_over_the_lowest_form_eV": {"r²SCAN": 1.37}}, {"hop": 2, "between_forms": ["A", "A"], "atoms_that_move_A": [["Ru", 2.7], ["Ru", 2.5]], "Ru_at_the_top": {"height_A": 0.0, "neighbours_A": {"Ru": [2.3, 2.31, 2.31, 2.43, 2.44, 2.75]}, "next_atom_beyond_those_A": 3.12, "Voronoi_volume_A3": 13.8, "Bader_charge_e": 0.04}, "top_over_its_two_ends_eV": {"r²SCAN": [1.98, 1.98]}, "top_over_the_lowest_form_eV": {"r²SCAN": 1.98}}], "lowest_route_along_[1-100]": {"hops_in_a_repeat": 1, "repeat_A": {"[1-100]": 4.68, "[22-4-3]": 0.0}, "highest_hop": 2, "migration_barrier_eV": {"r²SCAN": 1.98, "PBEsol": 2.07, "RPBE": 1.85}}, "lowest_route_along_[22-4-3]": {"hops_in_a_repeat": 2, "repeat_A": {"[1-100]": 0.0, "[22-4-3]": 6.89}, "highest_hop": 1, "migration_barrier_eV": {"r²SCAN": 1.37, "PBEsol": 1.43, "RPBE": 1.27}}}], "result": {"in the perfect crystal": {"carried_in_r²SCAN_by": "the Ru vacancy", "activation_energy_eV": {"r²SCAN": 5.27, "PBEsol": 5.57, "RPBE": 4.91}}, "along [1-100]": {"carried_in_r²SCAN_by": "the Ru vacancy", "activation_energy_eV": {"r²SCAN": 3.19, "PBEsol": 3.36, "RPBE": 2.94}}, "along [22-4-3]": {"carried_in_r²SCAN_by": "the Ru interstitial", "activation_energy_eV": {"r²SCAN": 2.76, "PBEsol": 2.84, "RPBE": 2.53}}, "easiest_direction_less_the_perfect_crystal_eV": {"r²SCAN": -2.51, "PBEsol": -2.72, "RPBE": -2.38}, "agreement": "The methods agree on the sign. In r²SCAN, PBEsol and RPBE the activation energy is lower along the boundary. They span 0.34 eV, or 13% of the largest.", "log10_rates": {"about": "The common logarithm of (kT/h) exp(−E/kT), per second, with that activation energy as E. The prefactor is assumed, and entropies and correlation are left out, so it may be off by a few powers of ten.", "at_100_C": {"easiest direction": {"r²SCAN": -24.4, "PBEsol": -25.5, "RPBE": -21.3, "spread": 4.2}, "perfect crystal": {"r²SCAN": -58.3, "PBEsol": -62.3, "RPBE": -53.4, "spread": 8.9}}, "at_400_C": {"easiest direction": {"r²SCAN": -7.5, "PBEsol": -8.1, "RPBE": -5.8, "spread": 2.3}, "perfect crystal": {"r²SCAN": -26.3, "PBEsol": -28.6, "RPBE": -23.6, "spread": 5.0}}}}, "structures": {"of": "the Ru interstitial, at the boundary, relaxed in r²SCAN", "cell_A": [[4.6836, -6.8859, 0.0], [4.6836, 6.8859, 0.0], [0.0, 0.0, 25.7668]], "boundary_at_z_A": 12.88, "symbols": "Ru Ru Ru Ru Ru Ru Ru Ru Ru Ru Ru Ru Ru Ru Ru Ru Ru Ru Ru Ru Ru Ru Ru Ru Ru Ru Ru Ru Ru Ru Ru Ru Ru Ru Ru Ru Ru Ru Ru Ru Ru Ru Ru Ru Ru Ru Ru Ru Ru Ru Ru Ru Ru Ru Ru Ru Ru Ru Ru Ru Ru Ru Ru Ru Ru Ru Ru Ru Ru Ru Ru Ru Ru Ru Ru Ru Ru Ru Ru Ru Ru Ru Ru Ru Ru Ru Ru Ru Ru Ru Ru Ru Ru Ru Ru Ru Ru Ru Ru Ru Ru Ru Ru Ru Ru Ru Ru Ru Ru Ru Ru Ru Ru Ru Ru Ru Ru Ru Ru Ru Ru", "lowest_form_A": [[2.74, 0.72, 0.0], [4.29, 4.16, 0.0], [0.39, 1.71, 1.16], [1.95, 5.15, 1.16], [4.28, 6.17, 1.78], [2.75, 2.72, 1.78], [2.75, 2.72, 23.99], [4.28, 6.17, 23.99], [1.95, 5.15, 24.6], [0.39, 1.71, 24.6], [7.42, 0.72, 0.0], [8.97, 4.16, 0.0], [5.08, 1.71, 1.16], [6.63, 5.15, 1.16], [8.96, 6.17, 1.78], [7.43, 2.72, 1.78], [7.43, 2.72, 23.99], [8.96, 6.17, 23.99], [6.63, 5.15, 24.6], [5.08, 1.71, 24.6], [1.98, 0.39, 2.6], [0.36, 3.83, 2.6], [4.25, 1.44, 3.54], [2.77, 4.89, 3.54], [0.39, 5.95, 4.31], [1.95, 2.51, 4.31], [2.72, 0.12, 5.16], [4.3, 3.56, 5.16], [1.94, 4.64, 5.98], [0.4, 1.18, 5.97], [2.73, 2.25, 6.82], [4.29, 5.68, 6.84], [0.38, 3.3, 7.63], [1.96, 6.75, 7.64], [2.72, 4.36, 8.5], [4.28, 0.92, 8.45], [0.41, 5.42, 9.26], [1.9, 1.97, 9.26], [2.73, 6.51, 10.2], [4.31, 3.04, 10.19], [1.91, 4.18, 11.04], [0.37, 0.66, 11.03], [4.14, 0.39, 12.88], [4.26, 5.14, 11.7], [1.92, 6.13, 12.88], [0.36, 2.72, 12.88], [4.26, 5.14, 14.06], [2.57, 1.84, 14.1], [0.37, 0.67, 14.74], [1.92, 4.19, 14.73], [2.73, 6.51, 15.57], [4.31, 3.04, 15.58], [0.41, 5.43, 16.5], [1.9, 1.98, 16.51], [4.28, 0.92, 17.32], [2.72, 4.36, 17.26], [1.96, 6.75, 18.12], [0.38, 3.3, 18.13], [2.73, 2.25, 18.95], [4.29, 5.68, 18.93], [1.95, 4.64, 19.79], [0.4, 1.19, 19.79], [4.3, 3.56, 20.61], [2.72, 0.12, 20.61], [1.95, 2.51, 21.46], [0.39, 5.95, 21.46], [4.25, 1.44, 22.23], [2.77, 4.89, 22.23], [1.98, 0.39, 23.16], [0.36, 3.83, 23.16], [6.67, 0.39, 2.6], [5.04, 3.83, 2.6], [8.94, 1.44, 3.54], [7.45, 4.89, 3.54], [5.07, 5.95, 4.32], [6.64, 2.51, 4.31], [7.41, 0.12, 5.16], [8.98, 3.56, 5.15], [6.63, 4.63, 5.98], [5.08, 1.19, 5.97], [7.43, 2.24, 6.82], [8.98, 5.68, 6.82], [5.07, 3.31, 7.65], [6.64, 6.75, 7.65], [7.42, 4.39, 8.49], [8.98, 0.9, 8.49], [5.11, 5.42, 9.3], [6.65, 2.03, 9.25], [7.38, 6.49, 10.22], [8.99, 3.01, 10.18], [6.59, 4.13, 11.06], [5.17, 0.66, 10.8], [7.41, 1.73, 11.71], [8.98, 5.07, 11.68], [6.58, 6.13, 12.88], [5.1, 2.8, 12.88], [8.98, 5.07, 14.09], [7.41, 1.73, 14.06], [5.17, 0.66, 14.97], [6.6, 4.13, 14.71], [7.38, 6.49, 15.55], [8.99, 3.01, 15.58], [5.11, 5.42, 16.47], [6.65, 2.03, 16.52], [8.98, 0.91, 17.27], [7.42, 4.39, 17.27], [6.64, 6.75, 18.11], [5.07, 3.31, 18.12], [7.43, 2.24, 18.95], [8.98, 5.68, 18.95], [6.63, 4.63, 19.79], [5.08, 1.19, 19.8], [8.98, 3.56, 20.62], [7.41, 0.12, 20.61], [6.64, 2.51, 21.46], [5.07, 5.95, 21.45], [8.94, 1.44, 22.23], [7.45, 4.89, 22.23], [6.67, 0.39, 23.16], [5.04, 3.83, 23.16], [2.57, 1.84, 11.67]], "top_of_the_easiest_route_A": [[2.74, 0.72, 0.0], [4.29, 4.16, 0.0], [0.39, 1.71, 1.16], [1.95, 5.15, 1.16], [4.28, 6.17, 1.78], [2.75, 2.72, 1.78], [2.75, 2.72, 23.99], [4.28, 6.17, 23.99], [1.95, 5.15, 24.6], [0.39, 1.71, 24.6], [7.42, 0.72, 0.0], [8.97, 4.16, 0.0], [5.08, 1.71, 1.16], [6.63, 5.15, 1.16], [8.96, 6.17, 1.78], [7.43, 2.72, 1.78], [7.43, 2.72, 23.99], [8.96, 6.17, 23.99], [6.63, 5.15, 24.6], [5.08, 1.71, 24.6], [2.0, 0.39, 2.6], [0.38, 3.83, 2.6], [4.29, 1.46, 3.54], [2.81, 4.9, 3.54], [0.44, 5.97, 4.3], [2.0, 2.53, 4.31], [2.78, 0.15, 5.15], [4.36, 3.58, 5.16], [2.01, 4.66, 5.97], [0.47, 1.21, 5.98], [2.8, 2.28, 6.83], [4.38, 5.72, 6.82], [0.49, 3.32, 7.65], [2.06, 6.8, 7.64], [2.84, 4.39, 8.46], [4.38, 0.98, 8.46], [0.46, 5.51, 9.19], [2.07, 2.04, 9.36], [2.94, 6.58, 10.2], [4.4, 3.06, 10.21], [1.97, 4.26, 10.81], [0.56, 0.76, 11.1], [3.71, 0.81, 12.42], [4.52, 5.22, 11.69], [1.97, 6.15, 12.94], [0.24, 2.73, 13.01], [4.16, 5.1, 14.1], [2.31, 1.62, 14.15], [0.2, 0.62, 14.81], [1.79, 4.1, 14.8], [2.55, 6.45, 15.58], [4.18, 2.97, 15.56], [0.28, 5.42, 16.49], [1.81, 1.94, 16.54], [4.19, 0.89, 17.28], [2.63, 4.32, 17.28], [1.86, 6.71, 18.12], [0.29, 3.27, 18.12], [2.66, 2.21, 18.96], [4.21, 5.65, 18.95], [1.88, 4.61, 19.8], [0.33, 1.16, 19.8], [4.25, 3.54, 20.61], [2.67, 0.1, 20.62], [1.9, 2.49, 21.46], [0.35, 5.94, 21.46], [4.22, 1.43, 22.23], [2.74, 4.87, 22.23], [1.96, 0.38, 23.17], [0.34, 3.83, 23.17], [6.68, 0.4, 2.6], [5.06, 3.84, 2.6], [8.97, 1.46, 3.54], [7.49, 4.9, 3.54], [5.12, 5.97, 4.31], [6.68, 2.53, 4.31], [7.47, 0.14, 5.16], [9.04, 3.59, 5.15], [6.7, 4.66, 5.98], [5.15, 1.21, 5.97], [7.51, 2.27, 6.82], [9.06, 5.71, 6.79], [5.15, 3.34, 7.64], [6.74, 6.79, 7.65], [7.54, 4.43, 8.47], [9.11, 0.95, 8.51], [5.23, 5.45, 9.27], [6.76, 2.08, 9.25], [7.49, 6.52, 10.19], [9.12, 3.09, 10.2], [6.76, 4.15, 11.01], [5.36, 0.67, 10.81], [7.55, 1.75, 11.68], [9.1, 5.19, 11.68], [6.52, 6.06, 13.06], [5.38, 2.88, 12.8], [8.83, 5.14, 14.05], [7.34, 1.66, 14.08], [4.97, 0.63, 14.74], [6.55, 4.08, 14.79], [7.28, 6.41, 15.61], [8.86, 3.02, 15.61], [4.99, 5.37, 16.49], [6.5, 1.95, 16.49], [8.86, 0.87, 17.29], [7.31, 4.33, 17.31], [6.54, 6.71, 18.14], [4.97, 3.27, 18.11], [7.33, 2.2, 18.94], [8.89, 5.66, 18.95], [6.56, 4.6, 19.8], [5.01, 1.17, 19.79], [8.92, 3.54, 20.61], [7.35, 0.1, 20.62], [6.59, 2.49, 21.46], [5.03, 5.94, 21.46], [8.9, 1.43, 22.23], [7.42, 4.87, 22.23], [6.65, 0.38, 23.17], [5.03, 3.82, 23.16], [2.94, 3.37, 12.67]]}, "run_times": ["search for forms and paths on the learned potential PET-MAD, 2 runs (119 to 121 atoms): 530 to 848 s each on 16 vCPUs (AMD EPYC).", "r²SCAN relaxations of forms, paths and saddles in the DFT code, 24 runs (95 to 121 atoms): 87 to 2,856 s each on 8 vCPUs (AMD EPYC, Intel Xeon).", "search for forms and paths on the learned potential PET-MAD, 15 runs (95 to 121 atoms): 2 to 2,826 s each on 8 vCPUs (AMD EPYC, Intel Xeon).", "r²SCAN single point, with a search for lower electronic states, in the DFT code, 17 runs (119 to 121 atoms): 39 to 53 s each on one H200.", "PBEsol stresses of the perfect crystal, for its lattice, in the DFT code (2 atoms): 13 s on 16 vCPUs (AMD EPYC).", "PBEsol single point, with a search for lower electronic states, in the DFT code, 7 runs (119 to 121 atoms): 20 to 26 s each on one H200.", "RPBE stresses of the perfect crystal, for its lattice, in the DFT code (2 atoms): 13 s on 16 vCPUs (AMD EPYC).", "RPBE single point, with a search for lower electronic states, in the DFT code, 7 runs (119 to 121 atoms): 19 to 28 s each on one H200.", "r²SCAN single point, with a search for lower electronic states, in the DFT code, 6 runs (95 to 97 atoms): 548 to 732 s each on 8 vCPUs (AMD EPYC).", "PBEsol single point, with a search for lower electronic states, in the DFT code, 4 runs (95 to 97 atoms): 238 to 396 s each on 8 vCPUs (AMD EPYC).", "RPBE single point, with a search for lower electronic states, in the DFT code, 4 runs (95 to 97 atoms): 251 to 418 s each on 8 vCPUs (AMD EPYC)."]}